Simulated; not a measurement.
{"material": "P6₃mc GaN(11-20) on F-43m BN(110)", "family": "junctions of semiconductors and insulators", "design": {"substrate": "BN F-43m", "film": "GaN", "fit": 1}, "method": "One abrupt interface between two stoichiometric slabs in vacuum, at 0 K, with the film strained to the substrate. Indices are on the axes of each space group's standard setting. Each crystal was relaxed beforehand in r²SCAN+rVV10 in VASP. The learned potential PET-MAD ranked its faces and endings, and with D3 chose the arrangement, and but for magnetic metals and some other magnets set the film's thinning and inner displacements and each slab's far face, which DFT holds as they are. r²SCAN+rVV10 in our DFT code (PAW, 480 eV, dipole correction) relaxed up to 6 Å on each side of the interface, and the same atoms of each slab alone, for up to three pairs of endings. The values are those of the pair with the highest work of separation less the cost of its two cuts, which is the potential's less what the bare slabs gain in DFT. Band edges are those of the unstrained bulk crystals in HSE06, plus any spin–orbit shift from r²SCAN in VASP, lined up by the atoms' potentials in each slab's middle, and followed to the interface along any field there.", "check_against_measurements": {"summary": "The valence offsets were compared with published measurements on 103 pairs, whatever face was measured, and the conduction offsets on 40, many of them derived from measured gaps. They were 0.91 and 0.93 eV off (root mean square). Half of the valence offsets were within 0.38 eV, but 19 missed by over 1 eV, and the worst by 3.9 eV. Sorted afterwards, those with a face that is said to be made neutral by a partly filled plane, or with a warning of a field, did no better than predicting no change, and those with a gap of over 6 eV were about 1.2 eV off. The work and the dipole are unchecked. About a fifth of the library was added after this comparison: most of its magnets, ordered alloys and semimetals, every crystal of over 24 atoms, and those with Pr, Nd or a noble gas.", "properties": {"valence offset": {"bar": "missed, with a mean error in a change of 0.92 eV, against a bar of 0.35 and 1.76 for predicting no change", "least_change_taken_as_resolved": "0.95 eV"}, "conduction offset": {"bar": "missed, with a mean error in a change of 0.70 eV, against a bar of 0.35 and 1.42 for predicting no change", "least_change_taken_as_resolved": "0.95 eV"}}}, "known_limit": "Our DFT code often warns that a k-mesh, which is shifted off Γ, lacks the crystal's symmetry. For 107 bulk crystals with that warning, the HSE06 gaps were within 0.1 eV of VASP's. Its effect on the slabs is untested.", "warnings": ["Nothing tests how far the two crystals would react in time, or whether this interface could be grown. Other faces, endings or oxygen contents can give very different values."], "substrate": {"formula": "BN", "space_group": "F-43m", "lattice_lengths_A": [3.611, 3.611, 3.611], "face": "(110)", "cells_in_the_ending": 1, "outer_planes_before_relaxing": "BN, BN at 1.3 Å, BN at 2.6 Å", "on_the_relaxed_bare_face": "each element's outermost atom lies at a depth of 0.0 Å for N and 0.2 Å for B", "hse06_gap_eV": 5.79, "r2scan_rvv10_gap_without_spin_orbit_coupling_eV": 4.96, "spin_orbit_coupling_included": false, "bare_ionisation_energy_eV": 7.96, "bare_electron_affinity_eV": 2.17}, "film": {"formula": "GaN", "space_group": "P6_3mc", "lattice_lengths_A": [3.182, 3.182, 5.183], "face": "(11-20)", "cells_in_the_ending": 1, "outer_planes_before_relaxing": "Ga₂N₂, Ga₂N₂ at 1.6 Å", "on_the_relaxed_bare_face": "each element's outermost atom lies at a depth of 0.0 Å for N and 0.2 Å for Ga", "note": "The lattice lengths are the unstrained crystal's, and the bare levels the strained film's.", "hse06_gap_eV": 3.2, "r2scan_rvv10_gap_without_spin_orbit_coupling_eV": 2.32, "spin_orbit_coupling_included": true, "bare_ionisation_energy_eV": 6.58, "bare_electron_affinity_eV": 3.38}, "fit": "2 cells of GaN(11-20) on 6 of BN(110), with [0001] along [1-10], in 55.3 Å² and 228 atoms; the film is strained by −1.5% and −1.7% in the plane and +1.2% along its normal", "values": {"valence_offset_eV": 0.74, "conduction_offset_eV": -1.85, "work_of_separation_J_per_m2": 0.74, "shortest_distance_across_A": 1.56, "interface_dipole_eV": -0.65, "alignment": "straddling (type I), with the lower conduction edge in GaN and the higher valence edge in GaN"}, "standard_errors": {}, "definitions": {"valence_offset_eV": "The film's valence edge less the substrate's.", "conduction_offset_eV": "The film's conduction edge less the substrate's.", "work_of_separation_J_per_m2": "The energy to part the interface into two relaxed slabs, with the film still strained.", "shortest_distance_across_A": "The shortest distance between an atom of the substrate and one of the film.", "interface_dipole_eV": "How far joining raises the film's levels against the substrate's, from where a common vacuum level puts them."}, "search": ["the learned potential PET-MAD, with D3's dispersion, relaxed 32 placings, and has a work of separation of 0.79 J/m² for this one", "BN ends, before relaxing and in one cell of its face, in BN, BN at 1.3 Å, BN at 2.6 Å", "GaN ends, before relaxing and in one cell of its face, in Ga₂N₂, Ga₂N₂ at 1.6 Å"], "other_endings": [], "bonding": "shortest distance across 1.56 Å (N–B, the film's atom first); contacts within 1.17 times their covalent radii and 0.7 Å of both atoms' shortest: N–B 3.6 per nm² at 1.56–1.69 Å, Ga–N 3.6 per nm² at 2.09–2.20 Å", "structure": {"cell_A": [[5.106, 0.0, 0.0], [0.0, 10.832, 0.0], [0.0, 0.0, 46.08]], "symbols": "B N B N B N B N B N B N B N B N B N B N B N B N B N B N B N B N B N B N B N B N B N B N B N B N B N B N B N B N B N B N B N B N B N B N B N B N B N B N B N B N B N B N B N B N B N B N B N B N B N B N B N B N B N B N B N B N B N B N B N B N B N B N B N B N B N B N Ga Ga N N Ga Ga N N Ga Ga N N Ga Ga N N Ga Ga N N Ga Ga N N Ga Ga N N Ga Ga N N Ga Ga N N Ga Ga N N Ga Ga N N Ga Ga N N Ga Ga N N Ga Ga N N Ga Ga N N Ga Ga N N Ga Ga N N Ga Ga N N Ga Ga N N Ga Ga N N Ga Ga N N Ga Ga N N Ga Ga N N Ga Ga N N", "substrate_atoms": 132, "positions_from_the_learned_potential_A": [[5.11, 3.42, 7.09], [1.28, 2.76, 6.87], [1.28, 1.8, 8.09], [5.11, 0.92, 8.11], [0.0, 10.83, 9.44], [1.28, 2.71, 9.42], [1.28, 1.81, 10.69], [0.0, 0.9, 10.69], [0.0, 3.61, 11.96], [1.28, 2.71, 11.96], [1.28, 1.81, 13.24], [0.0, 0.9, 13.24], [0.0, 0.0, 14.52], [1.28, 2.71, 14.52], [1.28, 1.81, 15.79], [0.0, 0.9, 15.79], [0.0, 10.82, 17.05], [1.27, 2.7, 17.07], [1.3, 1.76, 18.37], [0.0, 0.91, 18.4], [5.09, 10.59, 19.4], [1.32, 2.82, 19.65], [5.11, 7.03, 7.09], [1.28, 6.38, 6.87], [1.28, 5.41, 8.09], [5.11, 4.53, 8.11], [0.0, 3.61, 9.44], [1.28, 6.32, 9.42], [1.28, 5.42, 10.69], [0.0, 4.51, 10.69], [0.0, 7.22, 11.96], [1.28, 6.32, 11.96], [1.28, 5.42, 13.24], [0.0, 4.51, 13.24], [0.0, 3.61, 14.52], [1.28, 6.32, 14.52], [1.28, 5.42, 15.79], [0.0, 4.51, 15.79], [0.0, 3.59, 17.03], [1.28, 6.33, 17.04], [1.28, 5.43, 18.33], [0.02, 4.53, 18.34], [0.0, 3.46, 19.38], [1.27, 6.38, 19.51], [5.11, 10.64, 7.09], [1.28, 9.99, 6.87], [1.28, 9.02, 8.09], [5.11, 8.14, 8.11], [0.0, 7.22, 9.44], [1.28, 9.93, 9.42], [1.28, 9.03, 10.69], [0.0, 8.12, 10.69], [0.0, 10.83, 11.96], [1.28, 9.93, 11.96], [1.28, 9.03, 13.24], [0.0, 8.12, 13.24], [0.0, 7.22, 14.52], [1.28, 9.93, 14.52], [1.28, 9.03, 15.79], [0.0, 8.12, 15.79], [5.1, 7.23, 17.08], [1.27, 9.92, 17.07], [1.26, 9.0, 18.37], [5.09, 8.13, 18.39], [5.07, 7.15, 19.68], [1.23, 9.87, 19.6], [2.55, 3.42, 7.09], [3.83, 2.76, 6.87], [3.83, 1.8, 8.09], [2.55, 0.92, 8.11], [2.55, 10.83, 9.44], [3.83, 2.71, 9.42], [3.83, 1.81, 10.69], [2.55, 0.9, 10.69], [2.55, 3.61, 11.96], [3.83, 2.71, 11.96], [3.83, 1.81, 13.24], [2.55, 0.9, 13.24], [2.55, 0.0, 14.52], [3.83, 2.71, 14.52], [3.83, 1.81, 15.79], [2.55, 0.9, 15.79], [2.55, 0.01, 17.11], [3.83, 2.7, 17.06], [3.81, 1.78, 18.39], [2.55, 0.93, 18.4], [2.48, 10.57, 19.9], [3.83, 2.84, 19.57], [2.55, 7.03, 7.09], [3.83, 6.38, 6.87], [3.83, 5.41, 8.09], [2.55, 4.53, 8.11], [2.55, 3.61, 9.44], [3.83, 6.32, 9.42], [3.83, 5.42, 10.69], [2.55, 4.51, 10.69], [2.55, 7.22, 11.96], [3.83, 6.32, 11.96], [3.83, 5.42, 13.24], [2.55, 4.51, 13.24], [2.55, 3.61, 14.52], [3.83, 6.32, 14.52], [3.83, 5.42, 15.79], [2.55, 4.51, 15.79], [2.56, 3.6, 17.03], [3.83, 6.32, 17.04], [3.84, 5.41, 18.31], [2.55, 4.55, 18.31], [2.59, 3.51, 19.34], [3.82, 6.29, 19.54], [2.55, 10.64, 7.09], [3.83, 9.99, 6.87], [3.83, 9.02, 8.09], [2.55, 8.14, 8.11], [2.55, 7.22, 9.44], [3.83, 9.93, 9.42], [3.83, 9.03, 10.69], [2.55, 8.12, 10.69], [2.55, 10.83, 11.96], [3.83, 9.93, 11.96], [3.83, 9.03, 13.24], [2.55, 8.12, 13.24], [2.55, 7.22, 14.52], [3.83, 9.93, 14.52], [3.83, 9.03, 15.79], [2.55, 8.12, 15.79], [2.56, 7.22, 17.03], [3.83, 9.93, 17.08], [3.83, 9.02, 18.38], [2.56, 8.13, 18.35], [2.55, 7.0, 19.32], [3.82, 9.92, 19.65], [4.19, 8.42, 38.98], [1.64, 4.46, 38.97], [2.39, 8.2, 39.21], [4.94, 4.68, 39.21], [4.31, 5.55, 37.62], [1.76, 7.33, 37.62], [2.38, 5.52, 37.58], [4.93, 7.36, 37.58], [4.31, 8.25, 35.95], [1.76, 4.64, 35.95], [2.37, 8.22, 35.98], [4.93, 4.66, 35.98], [4.32, 5.53, 34.36], [1.76, 7.35, 34.36], [2.38, 5.53, 34.36], [4.93, 7.36, 34.36], [4.32, 8.24, 32.75], [1.76, 4.64, 32.75], [2.38, 8.23, 32.75], [4.93, 4.65, 32.75], [4.32, 5.53, 31.14], [1.76, 7.35, 31.14], [2.38, 5.53, 31.14], [4.93, 7.36, 31.14], [4.32, 8.24, 29.53], [1.76, 4.64, 29.53], [2.38, 8.23, 29.53], [4.93, 4.65, 29.53], [4.32, 5.53, 27.92], [1.76, 7.35, 27.92], [2.38, 5.53, 27.92], [4.93, 7.36, 27.92], [4.33, 8.24, 26.29], [1.75, 4.63, 26.35], [2.39, 8.24, 26.31], [4.93, 4.66, 26.32], [4.3, 5.55, 24.73], [1.77, 7.38, 24.72], [2.38, 5.55, 24.8], [4.93, 7.38, 24.63], [4.32, 8.24, 22.97], [1.75, 4.57, 23.26], [2.4, 8.26, 23.04], [4.94, 4.66, 23.12], [4.2, 5.62, 21.6], [1.68, 7.05, 21.76], [2.41, 5.37, 21.75], [5.01, 7.41, 21.32], [4.19, 3.01, 38.98], [1.64, 9.88, 38.97], [2.39, 2.78, 39.21], [4.94, 10.1, 39.21], [4.31, 0.14, 37.62], [1.76, 1.92, 37.62], [2.38, 0.11, 37.58], [4.93, 1.95, 37.58], [4.31, 2.83, 35.95], [1.76, 10.05, 35.95], [2.37, 2.81, 35.98], [4.93, 10.08, 35.98], [4.32, 0.12, 34.36], [1.76, 1.94, 34.36], [2.38, 0.11, 34.36], [4.93, 1.94, 34.36], [4.32, 2.83, 32.75], [1.76, 10.06, 32.75], [2.38, 2.82, 32.75], [4.93, 10.07, 32.75], [4.32, 0.12, 31.14], [1.76, 1.94, 31.14], [2.38, 0.11, 31.14], [4.93, 1.94, 31.14], [4.32, 2.83, 29.53], [1.76, 10.06, 29.53], [2.38, 2.82, 29.53], [4.93, 10.07, 29.53], [4.32, 0.12, 27.92], [1.76, 1.94, 27.92], [2.38, 0.11, 27.92], [4.93, 1.94, 27.92], [4.3, 2.83, 26.35], [1.77, 10.06, 26.3], [2.37, 2.81, 26.32], [4.94, 10.06, 26.32], [4.32, 0.11, 24.73], [1.74, 1.89, 24.73], [2.38, 0.07, 24.63], [4.92, 1.93, 24.79], [4.3, 2.84, 23.19], [1.76, 10.09, 22.95], [2.39, 2.79, 23.16], [4.95, 10.01, 23.11], [4.27, 0.25, 21.74], [1.68, 2.01, 21.54], [2.44, 0.28, 21.35], [5.01, 1.87, 21.81]], "relaxed_positions_A": [[5.11, 3.42, 7.09], [1.28, 2.76, 6.87], [1.28, 1.8, 8.09], [5.11, 0.92, 8.11], [0.0, 10.83, 9.44], [1.28, 2.71, 9.42], [1.28, 1.81, 10.69], [0.0, 0.9, 10.69], [0.0, 3.61, 11.96], [1.28, 2.71, 11.96], [1.28, 1.81, 13.24], [0.0, 0.9, 13.24], [0.0, 0.0, 14.52], [1.28, 2.71, 14.52], [1.28, 1.81, 15.79], [0.0, 0.9, 15.79], [-0.0, 10.82, 17.06], [1.28, 2.7, 17.07], [1.3, 1.76, 18.38], [-0.0, 0.91, 18.41], [5.11, 10.59, 19.4], [1.32, 2.82, 19.66], [5.11, 7.03, 7.09], [1.28, 6.38, 6.87], [1.28, 5.41, 8.09], [5.11, 4.53, 8.11], [0.0, 3.61, 9.44], [1.28, 6.32, 9.42], [1.28, 5.42, 10.69], [0.0, 4.51, 10.69], [0.0, 7.22, 11.96], [1.28, 6.32, 11.96], [1.28, 5.42, 13.24], [0.0, 4.51, 13.24], [0.0, 3.61, 14.52], [1.28, 6.32, 14.52], [1.28, 5.42, 15.79], [0.0, 4.51, 15.79], [0.0, 3.59, 17.04], [1.27, 6.32, 17.05], [1.28, 5.42, 18.34], [0.02, 4.53, 18.34], [0.01, 3.46, 19.38], [1.28, 6.37, 19.54], [5.11, 10.64, 7.09], [1.28, 9.99, 6.87], [1.28, 9.02, 8.09], [5.11, 8.14, 8.11], [0.0, 7.22, 9.44], [1.28, 9.93, 9.42], [1.28, 9.03, 10.69], [0.0, 8.12, 10.69], [0.0, 10.83, 11.96], [1.28, 9.93, 11.96], [1.28, 9.03, 13.24], [0.0, 8.12, 13.24], [0.0, 7.22, 14.52], [1.28, 9.93, 14.52], [1.28, 9.03, 15.79], [0.0, 8.12, 15.79], [5.1, 7.23, 17.09], [1.27, 9.92, 17.07], [1.26, 9.0, 18.39], [5.09, 8.12, 18.39], [5.08, 7.15, 19.68], [1.23, 9.87, 19.61], [2.55, 3.42, 7.09], [3.83, 2.76, 6.87], [3.83, 1.8, 8.09], [2.55, 0.92, 8.11], [2.55, 10.83, 9.44], [3.83, 2.71, 9.42], [3.83, 1.81, 10.69], [2.55, 0.9, 10.69], [2.55, 3.61, 11.96], [3.83, 2.71, 11.96], [3.83, 1.81, 13.24], [2.55, 0.9, 13.24], [2.55, 0.0, 14.52], [3.83, 2.71, 14.52], [3.83, 1.81, 15.79], [2.55, 0.9, 15.79], [2.55, -0.01, 17.11], [3.83, 2.7, 17.06], [3.8, 1.77, 18.41], [2.54, 0.91, 18.41], [2.49, 10.59, 19.89], [3.83, 2.83, 19.58], [2.55, 7.03, 7.09], [3.83, 6.38, 6.87], [3.83, 5.41, 8.09], [2.55, 4.53, 8.11], [2.55, 3.61, 9.44], [3.83, 6.32, 9.42], [3.83, 5.42, 10.69], [2.55, 4.51, 10.69], [2.55, 7.22, 11.96], [3.83, 6.32, 11.96], [3.83, 5.42, 13.24], [2.55, 4.51, 13.24], [2.55, 3.61, 14.52], [3.83, 6.32, 14.52], [3.83, 5.42, 15.79], [2.55, 4.51, 15.79], [2.56, 3.59, 17.04], [3.84, 6.32, 17.05], [3.84, 5.4, 18.32], [2.55, 4.54, 18.32], [2.59, 3.51, 19.36], [3.82, 6.28, 19.55], [2.55, 10.64, 7.09], [3.83, 9.99, 6.87], [3.83, 9.02, 8.09], [2.55, 8.14, 8.11], [2.55, 7.22, 9.44], [3.83, 9.93, 9.42], [3.83, 9.03, 10.69], [2.55, 8.12, 10.69], [2.55, 10.83, 11.96], [3.83, 9.93, 11.96], [3.83, 9.03, 13.24], [2.55, 8.12, 13.24], [2.55, 7.22, 14.52], [3.83, 9.93, 14.52], [3.83, 9.03, 15.79], [2.55, 8.12, 15.79], [2.55, 7.21, 17.03], [3.83, 9.93, 17.09], [3.84, 9.01, 18.4], [2.56, 8.12, 18.36], [2.55, 7.0, 19.32], [3.84, 9.93, 19.68], [4.17, 8.41, 39.01], [1.62, 4.45, 39.0], [2.37, 8.19, 39.24], [4.92, 4.67, 39.24], [4.3, 5.54, 37.65], [1.74, 7.32, 37.65], [2.37, 5.51, 37.61], [4.92, 7.35, 37.61], [4.29, 8.24, 35.98], [1.74, 4.62, 35.98], [2.36, 8.21, 36.01], [4.91, 4.65, 36.01], [4.3, 5.52, 34.39], [1.75, 7.34, 34.39], [2.37, 5.51, 34.39], [4.92, 7.35, 34.39], [4.3, 8.23, 32.78], [1.75, 4.63, 32.78], [2.37, 8.22, 32.78], [4.92, 4.64, 32.78], [4.3, 5.52, 31.17], [1.75, 7.34, 31.17], [2.37, 5.51, 31.17], [4.92, 7.35, 31.17], [4.3, 8.23, 29.56], [1.75, 4.63, 29.56], [2.37, 8.22, 29.56], [4.92, 4.64, 29.56], [4.3, 5.52, 27.95], [1.75, 7.34, 27.95], [2.37, 5.51, 27.95], [4.92, 7.35, 27.95], [4.31, 8.22, 26.32], [1.74, 4.62, 26.38], [2.37, 8.23, 26.34], [4.92, 4.64, 26.35], [4.29, 5.53, 24.75], [1.75, 7.36, 24.74], [2.36, 5.54, 24.83], [4.92, 7.36, 24.67], [4.3, 8.23, 23.01], [1.74, 4.56, 23.29], [2.38, 8.25, 23.07], [4.93, 4.64, 23.14], [4.19, 5.61, 21.62], [1.66, 7.04, 21.79], [2.4, 5.38, 21.8], [4.99, 7.4, 21.36], [4.17, 2.99, 39.01], [1.62, 9.86, 39.0], [2.37, 2.77, 39.24], [4.92, 10.09, 39.24], [4.3, 0.12, 37.65], [1.74, 1.9, 37.65], [2.37, 0.09, 37.61], [4.92, 1.93, 37.61], [4.29, 2.82, 35.98], [1.74, 10.04, 35.98], [2.36, 2.79, 36.01], [4.91, 10.06, 36.01], [4.3, 0.1, 34.39], [1.75, 1.92, 34.39], [2.37, 0.1, 34.39], [4.92, 1.93, 34.39], [4.3, 2.81, 32.78], [1.75, 10.05, 32.78], [2.37, 2.8, 32.78], [4.92, 10.05, 32.78], [4.3, 0.1, 31.17], [1.75, 1.92, 31.17], [2.37, 0.1, 31.17], [4.92, 1.93, 31.17], [4.3, 2.81, 29.56], [1.75, 10.05, 29.56], [2.37, 2.8, 29.56], [4.92, 10.05, 29.56], [4.3, 0.1, 27.95], [1.75, 1.92, 27.95], [2.37, 0.1, 27.95], [4.92, 1.93, 27.95], [4.29, 2.82, 26.37], [1.76, 10.05, 26.32], [2.36, 2.79, 26.35], [4.93, 10.05, 26.35], [4.3, 0.1, 24.75], [1.73, 1.88, 24.75], [2.37, 0.06, 24.66], [4.91, 1.92, 24.81], [4.29, 2.82, 23.19], [1.74, 10.08, 22.97], [2.38, 2.78, 23.18], [4.94, 9.99, 23.15], [4.25, 0.2, 21.74], [1.67, 2.01, 21.55], [2.43, 0.27, 21.36], [5.0, 1.82, 21.83]], "largest_force_eV_per_A": 0.23}, "run_times": ["structure search with the learned potential PET-MAD and D3 (228 atoms): 929 s on 16 vCPUs (AMD EPYC).", "r²SCAN+rVV10 potentials and edges of a bulk crystal in our DFT code, 2 runs (2 to 4 atoms): 5 to 6 s each on 16 vCPUs (AMD EPYC, Intel Xeon).", "HSE06 band edges of a bulk crystal in our DFT code, 2 runs (2 to 4 atoms): 6 to 9 s each on 16 vCPUs (AMD EPYC, Intel Xeon).", "r²SCAN+rVV10 relaxation of a slab in our DFT code, 3 runs (96 to 228 atoms): 71 to 606 s each on 16 vCPUs (AMD EPYC, Intel Xeon).", "r²SCAN+rVV10 single point of a slab in our DFT code, 3 runs (96 to 228 atoms): 22 to 249 s each on 16 vCPUs (AMD EPYC, Intel Xeon)."]}